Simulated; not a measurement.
{"series": "Competing phases: a (hkl) superlattice of rock-salt SrO and BaO, with 2 and 1 planes of cations in turn, stress-free", "what_changes": "the layers' plane", "about": "These values are gathered from the members' own records, and the series may have further members that aren't given here. A pair of members is compared in the methods that have both. The methods disagree on it if two put it in opposite orders, each by more than any stated margin, and it's otherwise too close to tell if one is within that margin. Signs are counted likewise. A percentage is null where the mean size is within the margin. Agreement between methods doesn't show that they're right.", "quantities": [{"quantity": "its energy over the compounds into which it could split, in meV per formula unit", "methods_and_checks": ["DFT in VASP at 0 K, in small ordered cells, from structures that the learned potential PET-MAD proposed. Each functional has its own relaxations, but for HSE06, which is on the r²SCAN+rVV10 structures. For such cells it has no check against measurements."], "members": [{"member": "(001)", "r²SCAN+rVV10": 73.3, "PBEsol": 63.2, "LDA": 70.8, "HSE06": 67.0}, {"member": "(110)", "r²SCAN+rVV10": 49.2, "PBEsol": 42.8, "LDA": 46.6, "HSE06": 47.6}, {"member": "(111)", "r²SCAN+rVV10": 39.5, "PBEsol": 35.3, "LDA": 37.0, "HSE06": 41.4}], "agreement": {"margin": 1.5, "all methods": {"on_each_member's_sign": {"agree": 3, "disagree": 0}, "on_each_pair's_order": {"agree": 3, "disagree": 0}}, "PBEsol against r²SCAN+rVV10": {"on_each_member's_sign": {"agree": 3, "disagree": 0}, "on_each_pair's_order": {"agree": 3, "disagree": 0}, "mean_difference": -6.9, "mean_absolute_difference_as_percent_of_the_mean_size": 12.8, "mean_absolute_difference_in_changes_between_members_as_percent_of_their_mean_size": 17.5}, "LDA against r²SCAN+rVV10": {"on_each_member's_sign": {"agree": 3, "disagree": 0}, "on_each_pair's_order": {"agree": 3, "disagree": 0}, "mean_difference": -2.53, "mean_absolute_difference_as_percent_of_the_mean_size": 4.7, "mean_absolute_difference_in_changes_between_members_as_percent_of_their_mean_size": 0.3}, "HSE06 against r²SCAN+rVV10": {"on_each_member's_sign": {"agree": 3, "disagree": 0}, "on_each_pair's_order": {"agree": 3, "disagree": 0}, "mean_difference": -2.0, "mean_absolute_difference_as_percent_of_the_mean_size": 6.0, "mean_absolute_difference_in_changes_between_members_as_percent_of_their_mean_size": 24.3}}}]}